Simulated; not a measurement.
{"series": "The 180° wall on (10-10), the zigzag inversion boundary IDB*, in bulk InN that is strained across its polar axis", "what_changes": "the biaxial strain", "about": "These values are gathered from the members' own records, and the series may have further members that aren't given here. A pair of members is compared in the methods that have both. The methods disagree on it if two put it in opposite orders, each by more than any stated margin, and it's otherwise too close to tell if one is within that margin. Signs are counted likewise. A percentage is null where the mean size is within the margin. Agreement between methods doesn't show that they're right.", "quantities": [{"quantity": "the wall's energy, in mJ/m²", "methods_and_checks": ["Plane-wave PAW DFT at 0 K in the DFT code. r²SCAN+rVV10, r²SCAN and PBEsol each have their own structures, and the LDA and HSE06 are single points on the first's, scaled to their own lattices. No directly measured wall energy was found to check these against."], "members": [{"member": "−4%", "note": "In r²SCAN+rVV10 the filled and empty levels of one structure lie only 0.00 eV apart, so its charges may not be where they are named. In LDA the filled and empty levels of one structure lie only 0.00 eV apart, so its charges may not be where they are named. In r²SCAN the filled and empty levels of one structure lie only 0.00 eV apart, so its charges may not be where they are named. In PBEsol the filled and empty levels of one structure lie only 0.00 eV apart, so its charges may not be where they are named.", "r²SCAN+rVV10": 279.5, "r²SCAN": 255.1, "PBEsol": 251.5, "LDA": 277.5, "HSE06": 245.7}, {"member": "−2%", "note": "In r²SCAN+rVV10 the filled and empty levels of one structure lie only 0.02 eV apart, so its charges may not be where they are named. In LDA the filled and empty levels of one structure lie only 0.00 eV apart, so its charges may not be where they are named. In r²SCAN the filled and empty levels of one structure lie only 0.04 eV apart, so its charges may not be where they are named. In PBEsol the filled and empty levels of one structure lie only 0.00 eV apart, so its charges may not be where they are named.", "r²SCAN+rVV10": 252.4, "r²SCAN": 231.5, "PBEsol": 229.6, "LDA": 252.9, "HSE06": 224.3}, {"member": "0%", "note": "In r²SCAN+rVV10 the filled and empty levels of one structure lie only 0.06 eV apart, so its charges may not be where they are named. In LDA the filled and empty levels of one structure lie only 0.00 eV apart, so its charges may not be where they are named. In r²SCAN the filled and empty levels of one structure lie only 0.08 eV apart, so its charges may not be where they are named. In PBEsol the filled and empty levels of one structure lie only 0.00 eV apart, so its charges may not be where they are named.", "r²SCAN+rVV10": 225.7, "r²SCAN": 207.7, "PBEsol": 205.2, "LDA": 225.7, "HSE06": 201.0}, {"member": "+2%", "note": "In r²SCAN+rVV10 the filled and empty levels of one structure lie only 0.01 eV apart, so its charges may not be where they are named. In LDA the filled and empty levels of one structure lie only 0.05 eV apart, so its charges may not be where they are named. In r²SCAN the filled and empty levels of one structure lie only 0.01 eV apart, so its charges may not be where they are named. In PBEsol the filled and empty levels of one structure lie only 0.05 eV apart, so its charges may not be where they are named.", "r²SCAN+rVV10": 200.0, "r²SCAN": 185.4, "PBEsol": 181.5, "LDA": 199.9, "HSE06": 180.1}, {"member": "+4%", "note": "In r²SCAN+rVV10 the filled and empty levels of one structure lie only 0.05 eV apart, so its charges may not be where they are named. In LDA the filled and empty levels of one structure lie only 0.06 eV apart, so its charges may not be where they are named. In r²SCAN the filled and empty levels of one structure lie only 0.05 eV apart, so its charges may not be where they are named. In PBEsol the filled and empty levels of one structure lie only 0.07 eV apart, so its charges may not be where they are named.", "r²SCAN+rVV10": 171.9, "r²SCAN": 160.8, "PBEsol": 157.2, "LDA": 172.8, "HSE06": 157.7}], "agreement": {"margin": 2.0, "all methods": {"on_each_member's_sign": {"agree": 5, "disagree": 0}, "on_each_pair's_order": {"agree": 10, "disagree": 0}}, "r²SCAN against r²SCAN+rVV10": {"on_each_member's_sign": {"agree": 5, "disagree": 0}, "on_each_pair's_order": {"agree": 10, "disagree": 0}, "mean_difference": -17.8, "mean_absolute_difference_as_percent_of_the_mean_size": 7.9, "mean_absolute_difference_in_changes_between_members_as_percent_of_their_mean_size": 12.3}, "PBEsol against r²SCAN+rVV10": {"on_each_member's_sign": {"agree": 5, "disagree": 0}, "on_each_pair's_order": {"agree": 10, "disagree": 0}, "mean_difference": -20.9, "mean_absolute_difference_as_percent_of_the_mean_size": 9.3, "mean_absolute_difference_in_changes_between_members_as_percent_of_their_mean_size": 11.5}, "LDA against r²SCAN+rVV10": {"on_each_member's_sign": {"agree": 5, "disagree": 0}, "on_each_pair's_order": {"agree": 10, "disagree": 0}, "mean_difference": -0.14, "mean_absolute_difference_as_percent_of_the_mean_size": 0.3, "mean_absolute_difference_in_changes_between_members_as_percent_of_their_mean_size": 2.4}, "HSE06 against r²SCAN+rVV10": {"on_each_member's_sign": {"agree": 5, "disagree": 0}, "on_each_pair's_order": {"agree": 10, "disagree": 0}, "mean_difference": -24.1, "mean_absolute_difference_as_percent_of_the_mean_size": 10.7, "mean_absolute_difference_in_changes_between_members_as_percent_of_their_mean_size": 17.7}}}, {"quantity": "the barrier to one step of the whole wall, in mJ/m²", "methods_and_checks": ["Plane-wave PAW DFT at 0 K in the DFT code. r²SCAN+rVV10, r²SCAN and PBEsol each have their own structures, and the LDA and HSE06 are single points on the first's, scaled to their own lattices. These barriers are for a periodic cell, and none has been checked against a measurement. In AlN eight defects' effects on one changed by 100% of their mean size, on average, in a cell of twice the area."], "members": [{"member": "−4%", "note": "In r²SCAN+rVV10 the filled and empty levels of one structure lie only 0.00 eV apart, so its charges may not be where they are named. In LDA the filled and empty levels of one structure lie only 0.00 eV apart, so its charges may not be where they are named. In r²SCAN the filled and empty levels of one structure lie only 0.00 eV apart, so its charges may not be where they are named. In PBEsol the filled and empty levels of one structure lie only 0.00 eV apart, so its charges may not be where they are named.", "r²SCAN+rVV10": 577.9, "r²SCAN": 564.5, "PBEsol": 558.2, "LDA": 598.4, "HSE06": 577.6}, {"member": "−2%", "note": "In r²SCAN+rVV10 the filled and empty levels of one structure lie only 0.02 eV apart, so its charges may not be where they are named. In LDA the filled and empty levels of one structure lie only 0.00 eV apart, so its charges may not be where they are named. In r²SCAN the filled and empty levels of one structure lie only 0.04 eV apart, so its charges may not be where they are named. In PBEsol the filled and empty levels of one structure lie only 0.00 eV apart, so its charges may not be where they are named.", "r²SCAN+rVV10": 458.4, "r²SCAN": 449.3, "PBEsol": 444.5, "LDA": 475.2, "HSE06": 460.1}, {"member": "0%", "note": "In r²SCAN+rVV10 the filled and empty levels of one structure lie only 0.06 eV apart, so its charges may not be where they are named. In LDA the filled and empty levels of one structure lie only 0.00 eV apart, so its charges may not be where they are named. In r²SCAN the filled and empty levels of one structure lie only 0.08 eV apart, so its charges may not be where they are named. In PBEsol the filled and empty levels of one structure lie only 0.00 eV apart, so its charges may not be where they are named.", "r²SCAN+rVV10": 360.6, "r²SCAN": 356.7, "PBEsol": 353.5, "LDA": 376.2, "HSE06": 366.8}, {"member": "+2%", "note": "In r²SCAN+rVV10 the filled and empty levels of one structure lie only 0.01 eV apart, so its charges may not be where they are named. In LDA the filled and empty levels of one structure lie only 0.05 eV apart, so its charges may not be where they are named. In r²SCAN the filled and empty levels of one structure lie only 0.01 eV apart, so its charges may not be where they are named. In PBEsol the filled and empty levels of one structure lie only 0.05 eV apart, so its charges may not be where they are named.", "r²SCAN+rVV10": 280.9, "r²SCAN": 281.7, "PBEsol": 278.2, "LDA": 295.3, "HSE06": 290.9}, {"member": "+4%", "note": "In r²SCAN+rVV10 the filled and empty levels of one structure lie only 0.05 eV apart, so its charges may not be where they are named. In LDA the filled and empty levels of one structure lie only 0.06 eV apart, so its charges may not be where they are named. In r²SCAN the filled and empty levels of one structure lie only 0.05 eV apart, so its charges may not be where they are named. In PBEsol the filled and empty levels of one structure lie only 0.07 eV apart, so its charges may not be where they are named.", "r²SCAN+rVV10": 210.6, "r²SCAN": 216.5, "PBEsol": 213.3, "LDA": 224.6, "HSE06": 227.0}], "agreement": {"margin": 2.0, "all methods": {"on_each_member's_sign": {"agree": 5, "disagree": 0}, "on_each_pair's_order": {"agree": 10, "disagree": 0}}, "r²SCAN against r²SCAN+rVV10": {"on_each_member's_sign": {"agree": 5, "disagree": 0}, "on_each_pair's_order": {"agree": 10, "disagree": 0}, "mean_difference": -3.94, "mean_absolute_difference_as_percent_of_the_mean_size": 1.8, "mean_absolute_difference_in_changes_between_members_as_percent_of_their_mean_size": 5.3}, "PBEsol against r²SCAN+rVV10": {"on_each_member's_sign": {"agree": 5, "disagree": 0}, "on_each_pair's_order": {"agree": 10, "disagree": 0}, "mean_difference": -8.14, "mean_absolute_difference_as_percent_of_the_mean_size": 2.4, "mean_absolute_difference_in_changes_between_members_as_percent_of_their_mean_size": 6.1}, "LDA against r²SCAN+rVV10": {"on_each_member's_sign": {"agree": 5, "disagree": 0}, "on_each_pair's_order": {"agree": 10, "disagree": 0}, "mean_difference": 16.3, "mean_absolute_difference_as_percent_of_the_mean_size": 4.3, "mean_absolute_difference_in_changes_between_members_as_percent_of_their_mean_size": 1.7}, "HSE06 against r²SCAN+rVV10": {"on_each_member's_sign": {"agree": 5, "disagree": 0}, "on_each_pair's_order": {"agree": 10, "disagree": 0}, "mean_difference": 6.8, "mean_absolute_difference_as_percent_of_the_mean_size": 1.8, "mean_absolute_difference_in_changes_between_members_as_percent_of_their_mean_size": 4.6}}}]}